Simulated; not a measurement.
{"formula": "TlLa7Cl12", "space_group": "R-3", "property": "magnetic ground state among collinear orders", "method": {"name": "r²SCAN+rVV10", "program": "dft", "known_error": "On insulators without a U in our tests, it told rightly whether a magnet has a net moment or is an antiferromagnet in 124 of 135, missed measured ordered moments by 0.4 μB on average, and gave an order to 9 of 22 that really have none. Its competing phases and elements may have used any of our builds. Put on one zero, their energies agreed within 0.13 meV per atom in nine of ten, but about one magnetic run in fifty ended in another state."}, "notes": ["The moments are spins alone, and a site's is that within a sphere whose radius is about 0.4 of its atom's shortest bond.", "A label such as La1 counts that element's sites, in the structure's order.", "The values with spin–orbit coupling rest on a further run, with no atom moved and the spins started along c. All the others leave it out."], "caution": "Some of these results are doubtful; see the notes after them.", "structure": {"cell": {"a": 15.507, "c": 8.914}, "sites": [["La", "3a", 0, 0, 0], ["La", "18f", 0.0347, 0.1727, 0.2907], ["Tl", "3b", 0, 0, 0.5], ["Cl", "18f", 0.0417, 0.5779, 0.1639], ["Cl", "18f", 0.0392, 0.1907, 0.859]], "relaxed_in": "r²SCAN+rVV10", "starting_structure": "a guess, made by putting other elements into a known structure and scaling its cell"}, "values": {"magnetic_order": "ferromagnetic", "kind_of_order_is_decided_in_this_method": false, "net_moment_μB_per_formula_unit": 2.01, "magnetisation_T": 0.038, "site_moments_μB": {"La1": 0.43, "La2": 0.07}, "with_spin_orbit": {"sizes_of_spin_moments_μB": {"La": {"from": 0.07, "to": 0.43}}, "net_spin_moment_μB_per_formula_unit": 2.0}, "without_it_on_the_same_k_points": {"sizes_of_spin_moments_μB": {"La": {"from": 0.07, "to": 0.43}}, "net_spin_moment_μB_per_formula_unit": 2.01}, "list_of_orders": [{"order": "spins opposed in none of the La1–La1 pairs at 8.91 Å and 2/3 at 9.43 Å", "energy_meV_per_magnetic_atom": -1.1}, {"order": "parallel spins", "energy_meV_per_magnetic_atom": 0}, {"order": "spins opposed in all of the La1–La1 pairs at 8.91 Å and 1/3 at 9.43 Å", "energy_meV_per_magnetic_atom": 5.8}, {"order": "spins opposed in all of the La1–La1 pairs at 8.91 Å and all at 9.43 Å", "energy_meV_per_magnetic_atom": 6.0}]}, "ground_state": {"method": "r²SCAN+rVV10", "program": "dft", "energy_above_hull_meV_per_atom": 90}, "notes_on_the_results": {"notes": ["By their coarse meshes of k-points, the list's energies can be several meV off.", "The crystal's relaxation moved far from the starting structure.", "The magnetic order is undecided, since the lowest states are too close to rank with confidence. One of them has opposed spins and no net moment, and the values are for another.", "This is the lowest state found from eight collinear starts. The list's distances and energies, per magnetic atom, are from rougher runs with fewer k-points, on the structure relaxed from parallel spins. With the full k-points, and relaxed only where that promised a gain, the best other state lies 0.7 meV per magnetic atom higher. Most of the moment lies outside the spheres of the atoms that count as magnetic, so these energies aren't couplings between those atoms' spins. The list leaves out the state without moments, which lies at +408. The atoms that count as magnetic here are 1/7 of the La.", "The La ions lie on a symmetry axis and, by a rough count from the net moment, may have their d level partly filled, and no run started from a Jahn–Teller distortion that alternates from ion to ion. So r²SCAN+rVV10 could have missed a gap that needs such a distortion, or an order of the orbitals or charges.", "In r²SCAN+rVV10, a gap as narrow as this crystal's is often half the real one, or less."]}}